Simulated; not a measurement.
{"material": "F-43m GaP(100) on P-42₁m BaTe₃(001)", "family": "junctions of semiconductors and insulators", "design": {"substrate": "BaTe3", "film": "GaP", "fit": 1}, "method": "One abrupt interface between two stoichiometric slabs in vacuum, at 0 K, with the film strained to the substrate. Indices are on the axes of each space group's standard setting. Each crystal was relaxed beforehand in r²SCAN+rVV10 in VASP. The learned potential PET-MAD ranked its faces and endings, and with D3 chose the arrangement, and but for magnetic metals and some other magnets set the film's thinning and inner displacements and each slab's far face, which DFT holds as they are. r²SCAN+rVV10 in our DFT code (PAW, 480 eV, dipole correction) relaxed up to 6 Å on each side of the interface, and the same atoms of each slab alone, for up to three pairs of endings. The values are those of the pair with the highest work of separation less the cost of its two cuts, which is the potential's less what the bare slabs gain in DFT. Band edges are those of the unstrained bulk crystals in HSE06, plus any spin–orbit shift from r²SCAN in VASP, lined up by the atoms' potentials in each slab's middle, and followed to the interface along any field there.", "check_against_measurements": {"summary": "The valence offsets were compared with published measurements on 103 pairs, whatever face was measured, and the conduction offsets on 40, many of them derived from measured gaps. They were 0.91 and 0.93 eV off (root mean square). Half of the valence offsets were within 0.38 eV, but 19 missed by over 1 eV, and the worst by 3.9 eV. Sorted afterwards, those with a face that is said to be made neutral by a partly filled plane, or with a warning of a field, did no better than predicting no change, and those with a gap of over 6 eV were about 1.2 eV off. The work and the dipole are unchecked. About a fifth of the library was added after this comparison: most of its magnets, ordered alloys and semimetals, every crystal of over 24 atoms, and those with Pr, Nd or a noble gas.", "properties": {"valence offset": {"bar": "missed, with a mean error in a change of 0.92 eV, against a bar of 0.35 and 1.76 for predicting no change", "least_change_taken_as_resolved": "0.95 eV"}, "conduction offset": {"bar": "missed, with a mean error in a change of 0.70 eV, against a bar of 0.35 and 1.42 for predicting no change", "least_change_taken_as_resolved": "0.95 eV"}}}, "known_limit": "Our DFT code often warns that a k-mesh, which is shifted off Γ, lacks the crystal's symmetry. For 107 bulk crystals with that warning, the HSE06 gaps were within 0.1 eV of VASP's. Its effect on the slabs is untested.", "warnings": ["Nothing tests how far the two crystals would react in time, or whether this interface could be grown. Other faces, endings or oxygen contents can give very different values."], "caution": "Some of these results are doubtful; see the notes after them.", "substrate": {"formula": "BaTe3", "space_group": "P-42_1m", "lattice_lengths_A": [7.971, 7.971, 4.426], "face": "(001)", "cells_in_the_ending": 1, "outer_planes_before_relaxing": "Te₂, Te at 1.7 Å, Ba₂ at 2.2 Å, Te at 2.7 Å (the cut goes through a plane of Te₄, and leaves it partly filled, with Te₂)", "on_the_relaxed_bare_face": "each element's outermost atom lies at a depth of 0.0 Å for Te and 2.0 Å for Ba", "hse06_gap_eV": 1.38, "r2scan_rvv10_gap_without_spin_orbit_coupling_eV": 1.07, "spin_orbit_coupling_included": true, "bare_ionisation_energy_eV": 6.11, "bare_electron_affinity_eV": 4.73}, "film": {"formula": "GaP", "space_group": "F-43m", "lattice_lengths_A": [5.434, 5.434, 5.434], "face": "(100)", "cells_in_the_ending": 2, "outer_planes_before_relaxing": "P, Ga₂ at 1.4 Å, P₂ at 2.7 Å", "on_the_relaxed_bare_face": "each element's outermost atom lies at a depth of 0.0 Å for P and 1.7 Å for Ga", "note": "The lattice lengths are the unstrained crystal's, and the bare levels the strained film's.", "hse06_gap_eV": 2.21, "r2scan_rvv10_gap_without_spin_orbit_coupling_eV": 1.79, "spin_orbit_coupling_included": true, "bare_ionisation_energy_eV": 6.69, "bare_electron_affinity_eV": 4.48}, "fit": "4 cells of GaP(100) on 1 of BaTe₃(001), with [01-1] along [100], in 63.5 Å² and 96 atoms; the film is strained by +3.7% and +3.7% in the plane and −3.4% along its normal", "values": {"valence_offset_eV": 0.05, "conduction_offset_eV": 0.88, "work_of_separation_J_per_m2": 1.63, "shortest_distance_across_A": 2.47, "interface_dipole_eV": 0.63, "alignment": "between types I and II, as the two valence edges are nearly level"}, "standard_errors": {}, "definitions": {"valence_offset_eV": "The film's valence edge less the substrate's.", "conduction_offset_eV": "The film's conduction edge less the substrate's.", "work_of_separation_J_per_m2": "The energy to part the interface into two relaxed slabs, with the film still strained.", "shortest_distance_across_A": "The shortest distance between an atom of the substrate and one of the film.", "interface_dipole_eV": "How far joining raises the film's levels against the substrate's, from where a common vacuum level puts them."}, "search": ["the learned potential PET-MAD, with D3's dispersion, relaxed 32 placings of 2 pairs of endings, and has a work of separation of 1.50 J/m² for this one", "BaTe₃ ends, before relaxing and in one cell of its face, in Te₂, Te at 1.7 Å, Ba₂ at 2.2 Å, Te at 2.7 Å (the cut goes through a plane of Te₄, and leaves it partly filled, with Te₂)", "GaP(100) is made neutral by a partly filled outer plane, and ends, before relaxing and in 2 cells of its face, in P, Ga₂ at 1.4 Å, P₂ at 2.7 Å"], "other_endings": ["in the same DFT with GaP ending in Ga, P₂ at 1.4 Å, Ga₂ at 2.7 Å, which ranks 0.62 J/m² behind: valence offset −1.10 eV, conduction offset −0.27 eV, dipole −1.73 eV and work of separation 0.66 J/m², with a bare ionisation energy of 5.48 eV for GaP and Ga–Te nearest across (its joined cell's furthest atom, of Te, moved 1.46 Å; less sure, for a field in a slab, next to no gap in the joined cell, a rearranged joined cell and the start of a reaction or of mixing)"], "bonding": "shortest distance across 2.47 Å (P–Te, the film's atom first); contacts within 1.17 times their covalent radii and 0.7 Å of both atoms' shortest: P–Te 1.6 per nm² at 2.47 Å, Ga–Te 6.3 per nm² at 2.60–2.75 Å, P–Ba 3.1 per nm² at 3.15–3.47 Å", "structure": {"cell_A": [[7.971, 0.0, 0.0], [0.0, 7.971, 0.0], [0.0, 0.0, 56.0]], "symbols": "Te Te Te Ba Ba Te Te Te Te Te Te Ba Ba Te Te Te Te Te Te Ba Ba Te Te Te Te Te Te Ba Ba Te Te Te Te Te Te Ba Ba Te Te Te P Ga Ga P P Ga Ga P P Ga Ga P P Ga Ga P P Ga Ga P P Ga Ga P P Ga Ga P P Ga Ga P P Ga Ga P P Ga Ga P P Ga Ga P P Ga Ga P P Ga Ga P P Ga Ga P", "substrate_atoms": 40, "positions_from_the_learned_potential_A": [[1.58, 5.58, 7.54], [6.37, 2.4, 7.54], [7.96, 3.99, 9.19], [7.97, 0.02, 9.62], [3.98, 4.0, 9.62], [3.99, 0.01, 10.39], [2.31, 1.67, 11.89], [5.65, 6.31, 11.88], [1.64, 5.63, 11.93], [6.32, 2.35, 11.93], [0.0, 3.99, 13.55], [0.0, 0.0, 14.09], [3.99, 3.99, 14.09], [3.99, 0.0, 14.63], [2.38, 1.6, 16.29], [5.59, 6.37, 16.29], [1.6, 5.59, 16.32], [6.37, 2.38, 16.32], [0.0, 3.99, 17.98], [0.0, 0.0, 18.52], [3.99, 3.99, 18.52], [3.99, 0.0, 19.05], [2.38, 1.6, 20.71], [5.59, 6.37, 20.71], [1.6, 5.59, 20.74], [6.37, 2.38, 20.74], [0.0, 3.99, 22.4], [0.0, 0.0, 22.94], [3.99, 3.99, 22.94], [3.99, 0.0, 23.48], [2.39, 1.61, 25.19], [5.66, 6.36, 25.07], [1.67, 5.67, 24.99], [6.38, 2.31, 25.29], [0.16, 3.97, 26.66], [0.06, 7.58, 27.44], [3.89, 4.39, 27.27], [4.48, 1.21, 28.31], [1.98, 1.57, 29.61], [6.11, 5.58, 29.57], [4.12, 3.53, 48.46], [5.6, 3.55, 46.79], [2.63, 3.55, 46.79], [2.12, 1.55, 45.58], [2.13, 5.54, 45.58], [0.13, 5.51, 44.24], [4.12, 5.57, 44.24], [4.12, 3.55, 42.95], [0.14, 3.55, 42.92], [2.13, 7.53, 41.62], [2.13, 3.55, 41.62], [2.13, 1.55, 40.31], [2.13, 5.54, 40.31], [4.12, 1.55, 39.0], [4.12, 5.54, 39.0], [4.12, 3.55, 37.69], [0.14, 3.55, 37.69], [2.13, 7.53, 36.38], [2.13, 3.55, 36.38], [2.13, 1.56, 35.08], [2.13, 5.53, 35.07], [0.13, 5.54, 33.79], [0.16, 1.55, 33.77], [4.09, 3.56, 32.4], [0.15, 3.55, 32.46], [2.13, 7.3, 31.13], [2.09, 3.88, 31.08], [2.04, 5.62, 29.57], [0.13, 7.52, 48.46], [1.62, 7.53, 46.79], [6.62, 7.53, 46.79], [6.11, 5.54, 45.58], [6.11, 1.55, 45.58], [4.12, 1.52, 44.24], [0.13, 1.59, 44.24], [0.14, 7.53, 42.95], [4.12, 7.53, 42.92], [6.11, 3.55, 41.62], [6.11, 7.53, 41.62], [6.11, 5.54, 40.31], [6.11, 1.55, 40.31], [0.14, 5.54, 39.0], [0.14, 1.55, 39.0], [0.14, 7.53, 37.69], [4.12, 7.53, 37.69], [6.11, 3.55, 36.38], [6.11, 7.53, 36.38], [6.11, 5.53, 35.08], [6.11, 1.56, 35.05], [4.09, 1.58, 33.75], [4.13, 5.53, 33.76], [0.16, 7.52, 32.48], [4.09, 7.54, 32.47], [6.14, 3.49, 31.16], [6.1, 7.59, 31.25], [6.38, 1.5, 29.86]], "relaxed_positions_A": [[1.58, 5.58, 7.54], [6.37, 2.4, 7.54], [7.96, 3.99, 9.19], [7.97, 0.02, 9.62], [3.98, 4.0, 9.62], [3.99, 0.01, 10.39], [2.31, 1.67, 11.89], [5.65, 6.31, 11.88], [1.64, 5.63, 11.93], [6.32, 2.35, 11.93], [0.0, 3.99, 13.55], [0.0, 0.0, 14.09], [3.99, 3.99, 14.09], [3.99, 0.0, 14.63], [2.38, 1.6, 16.29], [5.59, 6.37, 16.29], [1.6, 5.59, 16.32], [6.37, 2.38, 16.32], [0.0, 3.99, 17.98], [0.0, 0.0, 18.52], [3.99, 3.99, 18.52], [3.99, 0.0, 19.05], [2.38, 1.6, 20.71], [5.59, 6.37, 20.71], [1.6, 5.59, 20.74], [6.37, 2.38, 20.74], [0.0, 3.99, 22.4], [0.0, 0.0, 22.94], [3.99, 3.99, 22.94], [3.99, 0.0, 23.48], [2.4, 1.58, 25.2], [5.65, 6.36, 25.06], [1.63, 5.64, 25.02], [6.4, 2.33, 25.29], [0.15, 3.97, 26.72], [0.03, 7.55, 27.48], [3.88, 4.43, 27.3], [4.47, 1.23, 28.31], [1.96, 1.55, 29.63], [6.08, 5.57, 29.6], [4.11, 3.53, 48.52], [5.59, 3.54, 46.85], [2.62, 3.54, 46.85], [2.12, 1.55, 45.64], [2.12, 5.54, 45.64], [0.12, 5.5, 44.3], [4.11, 5.57, 44.3], [4.11, 3.54, 43.01], [0.13, 3.54, 42.97], [2.12, 7.53, 41.68], [2.12, 3.54, 41.68], [2.12, 1.55, 40.37], [2.12, 5.54, 40.37], [4.11, 1.55, 39.06], [4.11, 5.54, 39.06], [4.11, 3.54, 37.75], [0.13, 3.54, 37.75], [2.12, 7.53, 36.43], [2.12, 3.54, 36.43], [2.12, 1.56, 35.13], [2.13, 5.53, 35.11], [0.12, 5.52, 33.82], [0.15, 1.55, 33.8], [4.09, 3.56, 32.41], [0.16, 3.55, 32.47], [2.12, 7.27, 31.14], [2.09, 3.89, 31.07], [2.04, 5.62, 29.55], [0.12, 7.52, 48.52], [1.61, 7.53, 46.85], [6.61, 7.53, 46.85], [6.1, 5.54, 45.64], [6.1, 1.55, 45.64], [4.11, 1.52, 44.3], [0.12, 1.58, 44.3], [0.13, 7.53, 43.01], [4.11, 7.53, 42.97], [6.11, 3.54, 41.68], [6.11, 7.53, 41.68], [6.11, 5.54, 40.37], [6.11, 1.55, 40.37], [0.13, 5.54, 39.06], [0.13, 1.55, 39.06], [0.13, 7.53, 37.75], [4.11, 7.53, 37.75], [6.11, 3.54, 36.43], [6.11, 7.53, 36.43], [6.1, 5.53, 35.12], [6.1, 1.56, 35.09], [4.08, 1.58, 33.78], [4.13, 5.53, 33.78], [0.15, 7.51, 32.51], [4.08, 7.54, 32.5], [6.14, 3.49, 31.16], [6.1, 7.58, 31.26], [6.36, 1.5, 29.87]], "largest_force_eV_per_A": 0.018}, "notes_on_the_results": {"warnings": ["BaTe₃'s bare levels, and so the dipole, are those of its partly filled plane, and may be far from a real surface's. So may the line-up, where the crystals hardly bond.", "Alone, the slab of GaP has states deep in its gap, as a face that isn't fully reconstructed does. Its bare levels, the dipole and the work may therefore be far from a real surface's, and so may the line-up where the crystals hardly bond.", "The joined cell has rearranged, moving an atom of Te in BaTe₃ by 1.4 Å, and another search could end elsewhere.", "The crystals have begun to react or mix, and the values include that. These atoms have lost at least half of their shortest bonds to their own crystal, and are bonded to the other: 1 Te of BaTe₃ (from Te to P) and 1 Te of BaTe₃ (from Te to Ga)."]}, "run_times": ["structure search with the learned potential PET-MAD and D3 (96 atoms): 233 s on 16 vCPUs (AMD EPYC).", "r²SCAN+rVV10 potentials and edges of a bulk crystal in our DFT code, 2 runs (2 to 8 atoms): 3 to 6 s each on 16 vCPUs (AMD EPYC).", "HSE06 band edges of a bulk crystal in our DFT code, 2 runs (2 to 8 atoms): 8 to 32 s each on 16 vCPUs (Intel Xeon).", "r²SCAN+rVV10 relaxation of a slab in our DFT code, 5 runs (40 to 96 atoms): 29 to 151 s each on 16 vCPUs (AMD EPYC, Intel Xeon).", "r²SCAN+rVV10 single point of a slab in our DFT code, 5 runs (40 to 96 atoms): 27 to 308 s each on 16 vCPUs (AMD EPYC, Intel Xeon)."]}